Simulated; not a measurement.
{"reaction": "Al(CH3CH(CH3)O)(CH3)2 + Si(OH)(CH3)(OSiH3)2 → Al(OSi(CH3)(OSiH3)2)(CH3CH(CH3)O)(CH3) + CH4", "site": "Si(OH)(CH3)(OSiH3)2 stands for a silanol beside a methyl. The surface is a low-k SiOCH.", "what": "Exchange. It breaks Al–C and H–O, and makes Al–O and H–C.", "abbreviations": {"CH3CH(CH3)O": "isopropoxide"}, "about": "In area-selective deposition, unwanted growth often starts at a few sites or flaws of the surface that should stay bare. This is one first reaction at such a site, of a precursor, a fragment of one, an inhibitor, a co-reactant or a by-product. The second reactant is a small molecule that stands for one site of a surface, and its other groups only cap the bonds that would go on into the solid. It's free in the gas, so it lacks the solid's stiffness, crowding and neighbouring sites, and a cap that bends round and binds can set a value or a trend. Each molecule is taken as a monomer, though some dimerise, as many of Al's do. The entropies and rates are those of two free molecules, so they don't give a chance of sticking to a surface. The reaction was listed by rule, so the same pair may react faster in another way, and its molecules may never have been made. A complex may be held by a cap, and needn't be the lowest. Formulas show which atoms were joined at the start, and no multiple bonds.", "method": {"program": "PySCF 2.15.1, in Gaussian basis sets with density fitting. Elements beyond Kr have scalar-relativistic core potentials, and lighter ones no relativity.", "search": "The learned potential OrbMol-v2 searched each molecule's shapes, conformers and spins. It sought the path from random guesses with the bonds half made, and by drawing the free molecules together, and followed each saddle down on both sides. Isomers of one complex are taken to interconvert freely.", "structures": "The lowest few forms of each molecule and the lowest path's saddles were relaxed in ωB97X-D3(BJ), in def2-TZVP with def2-SVP on C and H. So were that path's intermediates, and the reactants' complex and the deepest one where the potential binds them by over 34 kJ/mol, in one whole spin. That functional also gave the harmonic vibrations (by finite differences), the dipoles, the Mayer bond orders and the Hirshfeld charges, whose free atoms are spherical, spin-restricted Hartree–Fock ones.", "energies": "Single points on those structures in def2-TZVPD, with no counterpoise correction. ωB97M-V is the main method, and each molecule has the spin that is lowest in it. Open shells are unrestricted, and so is a singlet saddle, pair's complex or molecule with a partly filled d shell, where ωB97X-D3(BJ) finds that lower. Those states were tested for stability only in that functional, from which the others start. The d⁰ molecules of Cr, Ru and Os were tested too, unless a doubt says otherwise, but are taken as open shells only where all four functionals prefer that by 8 kJ/mol or more, since exact exchange favours it. Other singlet molecules are restricted and untested. r²SCAN has no exact exchange, and usually puts barriers too low. Spin–orbit coupling is left out, but for the levels of free O, OH and halogen atoms, which are from separate first-order PBE0 runs in our DFT code.", "thermal_terms": "Ideal gases at 1 bar, of rigid rotors with unscaled harmonic vibrations, each in one conformer. The entropy of modes under about 100 cm⁻¹ is damped by Grimme's formula. All the methods share these terms.", "rates": "Transition-state theory from the free reactants over each saddle, with Eckart's tunnelling. That is in series with their meeting, as hard spheres 5 Å across, and with the products' parting, by detailed balance with such a meeting (or for a single product, with its falling apart at kT/h). They're forward rates, in the limit of high pressure, with any complex in a steady state. An error of 10 kJ/mol changes one eightfold at 300 °C. The shared entropies' error can be tenfold too, and isn't in the spread."}, "known_errors": ["Against measurements on small molecules, ωB97M-V missed three of our five marks. Its reaction enthalpies are off by 7 kJ/mol on average (8%) in 27 cases with no transition metal, which passed, and by 20 (24%) in 14 with one, which missed. Its 16 rates of abstraction are off threefold on average, which passed. Its 12 other rates are off twentyfold, and their changes between like cases by 106%, which missed. The worst are its only two of transition metals: Ti(NMe2)4 with NH3 is ten million times too slow, for no known reason, and Fe(CO)4 with H2, which changes spin, 20,000 times too fast. Its 20 activation energies are off by 7 kJ/mol (42%), which missed. In that order CCSD(T), which lacks that Ti case, is off by 6%, 16%, elevenfold, eightfold and 21%. Four more cases have no calculated rate. Nearly all the rates are of silanes and germanes, and none is of Mo, W, Ru, Rh or Ir, nor of an exchange between centres, a silylation, an addition to an oxo or a transfer of O.", "In 47 random cases with a rate, most of them small, a separate search from other random starts gave one over ten times higher in 1 (2%), by 300,000 times, and over ten times lower in 2.", "DFT refines only the potential's lowest saddle for a stage, unless that fails. ", "No site's model was checked against a measurement on a surface. So a small difference between two sites may be chance."], "molecules": {"Al(CH3CH(CH3)O)(CH3)2": {"spin": "singlet", "reacting_bonds": ["Al–C 1.95 Å, order 1.08"], "charges_e": ["Al +0.61"], "dipole_D": 0.99, "symmetry_number": 1}, "Si(OH)(CH3)(OSiH3)2": {"spin": "singlet", "reacting_bonds": ["H–O 0.96 Å, order 0.93"], "dipole_D": 0.54, "symmetry_number": 1}, "Al(OSi(CH3)(OSiH3)2)(CH3CH(CH3)O)(CH3)": {"spin": "singlet", "reacting_bonds": ["Al–O 1.71 Å, order 1.07"], "charges_e": ["Al +0.58"], "dipole_D": 2.47, "symmetry_number": 1}, "CH4": {"spin": "singlet", "reacting_bonds": ["H–C 1.10 Å, order 1.00"], "dipole_D": 0.0, "symmetry_number": 12}}, "reaction_enthalpy_at_298_K_kJ_mol": {"ωB97M-V": -181.9, "PW6B95-D3(BJ)": -192.0, "PBE0-D3(BJ)": -177.3, "r²SCAN-D4": -185.8, "range": "14.7 kJ/mol, 8% of their mean size", "signs": "agree"}, "of_which_zero_point_kJ_mol": 8.1, "reaction_entropy_at_298_K_J_mol_K": -115.5, "ωB97M-V_reaction_free_energy_at_1_bar_kJ_mol": {"100 °C": -139.4, "200 °C": -128.7, "300 °C": -118.0, "400 °C": -107.3}, "paths": [{"whole_spin": "singlet", "tries": 224, "path": "The lowest found. A lower one may exist.", "stages": [{"saddle_between": "the reactants' complex and the products' complex, by descents on the potential, whose saddle is like this one", "imaginary_mode_cm-1": "1217i", "enthalpy_over_the_free_reactants_at_298_K_kJ_mol": {"ωB97M-V": -44.1, "PW6B95-D3(BJ)": -49.8, "PBE0-D3(BJ)": -49.6, "r²SCAN-D4": -56.2, "range": "12.1 kJ/mol, 24% of their mean size", "signs": "agree"}, "of_which_zero_point_kJ_mol": 2.2, "entropy_at_298_K_J_mol_K": -256.7, "parting": ["Al–C 2.10 Å, order 0.74", "H–O 1.16 Å, order 0.45"], "forming": ["Al–O 1.86 Å, order 0.65", "H–C 1.52 Å, order 0.36"], "other_bonds_between_the_two": ["Al–H 1.79 Å, order 0.16"], "charge_on_the_first_reactants_atoms_e": 0.04, "structure_Å": "Al 0.00 0.00 0.00; C 1.93 -0.58 0.62; H 2.26 -1.40 1.28; H 2.67 -0.46 -0.19; H 1.98 0.32 1.26; C 0.07 1.12 -1.58; H -0.94 1.29 -2.00; H 0.69 0.67 -2.38; H 0.50 2.11 -1.36; C -2.18 2.46 1.08; H -1.62 2.74 0.17; H -2.45 3.39 1.61; H -3.10 1.95 0.78; C -1.33 1.55 1.97; H -1.92 1.32 2.88; C -0.04 2.25 2.40; H -0.25 3.17 2.97; H 0.57 1.58 3.03; H 0.56 2.53 1.52; O -1.05 0.32 1.33; C -0.94 -4.58 0.21; H 0.11 -4.89 0.32; H -1.22 -4.70 -0.85; H -1.56 -5.25 0.82; Si -1.15 -2.83 0.74; O -0.21 -1.84 -0.21; H 0.85 -1.57 0.19; O -0.66 -2.66 2.28; Si -0.94 -1.70 3.59; H 0.15 -0.71 3.75; H -0.92 -2.60 4.77; H -2.26 -1.04 3.51; O -2.69 -2.37 0.57; Si -3.63 -1.07 0.21; H -4.89 -1.60 -0.37; H -2.97 -0.21 -0.81; H -3.96 -0.28 1.42"}], "lowest_complexes_found": [{"what": "the reactants' complex", "enthalpy_over_the_free_reactants_at_298_K_kJ_mol": {"ωB97M-V": -99.1, "PW6B95-D3(BJ)": -103.5, "PBE0-D3(BJ)": -93.2, "r²SCAN-D4": -94.3, "range": "10.3 kJ/mol, 11% of their mean size", "signs": "agree"}, "entropy_at_298_K_J_mol_K": -251.6, "parting": ["Al–C 1.97 Å, order 1.12", "H–O 0.96 Å, order 0.89"], "forming": ["Al–O 1.96 Å, order 0.51", "H–C 2.84 Å, order 0.00"], "charge_on_the_first_reactants_atoms_e": -0.19}]}], "rates": {"°C": [100, 200, 300, 400], "log10_rate_constant_cm3_per_molecule_and_s": {"ωB97M-V": [-13.6, -14.6, -15.3, -15.7], "PW6B95-D3(BJ)": [-12.8, -14.0, -14.7, -15.2], "PBE0-D3(BJ)": [-12.8, -14.0, -14.8, -15.2], "r²SCAN-D4": [-11.9, -13.3, -14.2, -14.7], "range": [1.7, 1.3, 1.1, 1.0]}, "ωB97M-V_log10_chance_per_collision": [-4.0, -5.1, -5.8, -6.2], "ωB97M-V_limited_at_300_°C_by": "a saddle", "ωB97M-V_tunnelling_factor_at_the_highest_saddle": [1.0, 1.0, 1.0, 1.0]}, "doubts": ["Some of these results are doubtful; see the notes after them."], "notes_on_the_results": {"doubts": ["In the product the new group has bent back and binds the metal again (Al–H 2.09 Å, order 0.18), which lowers its enthalpy and entropy. A surface may not allow that, unless it's by a neighbouring group of the site itself.", "Its highest saddle lies below the free reactants in electronic energy, where transition-state theory overstates the rate. No barrier was sought on the way into the complex before it."]}, "run_times": ["search over shapes, conformers and spins, with the learned potential OrbMol-v2, 3 runs (5 to 20 atoms): 9 to 109 s each on 4 vCPUs (AMD EPYC, Intel Xeon).", "ωB97X-D3(BJ) relaxations and vibrations, and single points in four functionals, in PySCF, 2 runs (17 to 20 atoms): 726 to 1,464 s each on 8 vCPUs (AMD EPYC).", "search over shapes, conformers and spins, with the learned potential OrbMol-v2 (32 atoms): 214 s on 16 vCPUs (AMD EPYC).", "ωB97X-D3(BJ) relaxations and vibrations, and single points in four functionals, in PySCF (32 atoms): 2,709 s on 32 vCPUs (Intel Xeon).", "ωB97X-D3(BJ) relaxations and vibrations, and single points in four functionals, in PySCF (5 atoms): 15 s on 4 vCPUs (AMD EPYC).", "search for a reaction's path, with the learned potential OrbMol-v2, 2 runs (37 atoms): 2,423 to 2,534 s each on 16 vCPUs (AMD EPYC).", "ωB97X-D3(BJ) saddle search and vibrations, and single points in four functionals, in PySCF (37 atoms): 3,397 s on 32 vCPUs (AMD EPYC).", "ωB97X-D3(BJ) relaxation of a complex, its vibrations, and single points in four functionals, in PySCF (37 atoms): 3,492 s on 32 vCPUs (AMD EPYC)."]}